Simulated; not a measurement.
{"material": "amorphous Si₅₈Y₄₂ oxynitride with 9% N", "family": "silicate, aluminate and oxynitride glasses", "design": {"Al": 0, "Mg": 0, "Sr": 0, "La": 0, "Y": 42, "Sc": 0, "Ta": 0, "Ti": 0, "nitrogen": 9}, "nominal_atomic_percent": {"Si": 21.38, "Y": 15.48, "O": 57.46, "N": 5.68}, "method": "One small cell of this glass, which a learned potential quenched from the melt. r²SCAN in the DFT code relaxed the atoms without spin, in a cell whose volume the potential had set, and HSE06 was run on the result. A gap lies between a cell's highest filled and lowest empty levels at Γ, so tail and defect states count. The formation energy is from the elements' crystals and O₂ and N₂ molecules, with no correction. The quench is many orders of magnitude faster than any real melt's, and the glass has no hydrogen or pores, so a deposited film may be denser or lighter. This composition may crystallise, unmix or lose nitrogen when it is really melted.", "check_against_measurements": "None of these values has been checked against measurements.", "atoms_in_the_cell": {"N": 4, "O": 46, "Si": 17, "Y": 12}, "shows_crystalline_order": false, "formation_energy_ev_per_atom": -3.122, "r2scan_gap_ev": 3.701, "hse06_gap_ev": 4.611, "relaxation": {"converged": true, "steps": 5, "energy_change_ev": -0.092, "largest_force_left_ev_per_angstrom": 0.05}, "structure_from_the_learned_potential": {"cubic_cell_side_angstrom": 10.221, "positions_angstrom": {"N": [[4.954, 9.129, 0.423], [4.376, 2.026, 8.016], [9.341, 6.699, 9.646], [1.19, 8.525, 9.202]], "O": [[5.097, 0.482, 2.645], [7.293, 8.358, 2.572], [2.876, 7.063, 0.793], [3.654, 4.076, 9.773], [3.581, 4.43, 7.27], [6.251, 5.025, 4.316], [5.628, 9.014, 7.791], [0.238, 9.727, 4.933], [1.642, 5.833, 9.197], [9.421, 1.282, 3.244], [1.739, 2.631, 8.425], [0.605, 7.183, 4.531], [5.096, 1.652, 0.321], [6.393, 3.539, 9.038], [7.142, 2.886, 3.233], [1.288, 4.81, 5.603], [8.621, 9.861, 0.536], [2.598, 9.102, 4.124], [8.907, 8.89, 7.998], [6.997, 0.98, 8.867], [8.982, 1.447, 5.919], [0.655, 8.788, 2.415], [3.742, 7.548, 8.619], [1.129, 2.015, 4.954], [7.444, 5.1, 1.873], [7.295, 9.808, 4.655], [7.998, 2.04, 0.823], [6.104, 7.001, 9.535], [5.303, 6.381, 6.318], [7.566, 7.222, 5.074], [4.031, 0.402, 5.77], [7.392, 4.938, 6.622], [5.252, 8.148, 4.259], [2.133, 3.634, 3.388], [2.646, 6.854, 6.088], [4.847, 4.085, 2.335], [0.166, 6.871, 7.126], [9.593, 1.385, 8.913], [6.346, 1.734, 6.271], [4.192, 2.792, 5.172], [2.894, 0.375, 1.515], [0.501, 5.027, 1.246], [3.399, 6.212, 3.255], [9.633, 3.859, 4.13], [0.704, 2.151, 0.695], [9.883, 4.007, 9.281]], "Si": [[9.989, 7.8, 8.472], [2.325, 7.317, 9.506], [4.495, 0.372, 1.086], [6.703, 5.967, 5.614], [8.312, 0.974, 9.876], [3.235, 3.308, 8.401], [1.01, 8.656, 3.964], [0.961, 3.633, 4.508], [1.108, 6.46, 5.907], [5.727, 2.097, 9.106], [4.725, 1.764, 6.348], [6.353, 4.272, 2.781], [0.195, 5.448, 9.912], [10.001, 1.032, 4.746], [5.154, 8.321, 9.199], [0.427, 2.573, 9.37], [6.846, 8.357, 4.116]], "Y": [[0.803, 10.004, 0.7], [3.233, 1.26, 3.814], [7.574, 10.066, 6.87], [4.087, 8.437, 6.165], [9.274, 3.413, 1.959], [2.895, 4.862, 1.572], [7.702, 7.108, 0.824], [7.752, 3.165, 5.386], [3.816, 8.125, 2.486], [5.376, 5.247, 8.375], [7.395, 0.575, 2.522], [3.742, 5.003, 5.024]]}}, "structure_relaxed_by_dft": {"cubic_cell_side_angstrom": 10.221, "positions_angstrom": {"N": [[4.948, 9.158, 0.411], [4.388, 2.021, 8.028], [9.36, 6.706, 9.633], [1.212, 8.503, 9.179]], "O": [[5.075, 0.465, 2.643], [7.26, 8.376, 2.573], [2.91, 7.069, 0.788], [3.684, 4.061, 9.78], [3.592, 4.416, 7.284], [6.243, 4.998, 4.322], [5.654, 8.996, 7.777], [0.201, 9.71, 4.919], [1.663, 5.813, 9.212], [9.428, 1.267, 3.225], [1.744, 2.629, 8.445], [0.606, 7.173, 4.506], [5.084, 1.696, 0.357], [6.418, 3.543, 9.071], [7.147, 2.886, 3.229], [1.286, 4.802, 5.599], [8.604, 9.867, 0.531], [2.573, 9.11, 4.112], [8.911, 8.889, 7.983], [6.975, 0.978, 8.891], [8.989, 1.456, 5.915], [0.635, 8.772, 2.394], [3.775, 7.522, 8.614], [1.126, 2.0, 4.939], [7.451, 5.113, 1.883], [7.305, 9.824, 4.661], [7.98, 2.049, 0.828], [6.128, 7.018, 9.558], [5.272, 6.36, 6.299], [7.539, 7.228, 5.074], [4.059, 0.39, 5.778], [7.381, 4.959, 6.631], [5.243, 8.178, 4.285], [2.145, 3.641, 3.4], [2.632, 6.851, 6.081], [4.871, 4.09, 2.284], [0.149, 6.867, 7.101], [9.581, 1.382, 8.918], [6.353, 1.747, 6.278], [4.187, 2.779, 5.196], [2.874, 0.379, 1.5], [0.492, 5.027, 1.239], [3.413, 6.204, 3.262], [9.639, 3.842, 4.122], [0.674, 2.158, 0.692], [9.879, 4.009, 9.274]], "Si": [[9.998, 7.802, 8.45], [2.355, 7.297, 9.498], [4.473, 0.391, 1.083], [6.682, 5.968, 5.607], [8.296, 0.988, 9.881], [3.241, 3.305, 8.417], [0.989, 8.652, 3.945], [0.962, 3.623, 4.503], [1.096, 6.458, 5.887], [5.72, 2.119, 9.139], [4.735, 1.756, 6.367], [6.356, 4.265, 2.771], [0.204, 5.445, 9.901], [9.991, 1.028, 4.733], [5.17, 8.328, 9.203], [0.415, 2.578, 9.367], [6.836, 8.376, 4.129]], "Y": [[0.803, 9.996, 0.682], [3.26, 1.238, 3.841], [7.579, 10.087, 6.883], [4.077, 8.427, 6.193], [9.28, 3.414, 1.945], [2.888, 4.883, 1.573], [7.736, 7.119, 0.819], [7.743, 3.181, 5.389], [3.829, 8.124, 2.498], [5.393, 5.248, 8.391], [7.404, 0.56, 2.508], [3.725, 5.008, 5.055]]}}, "run_times": ["a learned potential's quench at 7 K/ps in LAMMPS, 4 melts to a run, 4 runs (399 to 404 atoms): 3,385 to 3,523 s each on 4 vCPUs (AMD EPYC, Intel Xeon).", "a learned potential's quench of 6 small cells in LAMMPS (79 atoms): 182 s on 4 vCPUs (Intel Xeon).", "r²SCAN relaxation, 6 runs (79 to 81 atoms): 18 to 198 s each on 16 vCPUs (AMD EPYC, Intel Xeon).", "r²SCAN single point, 6 runs (79 to 81 atoms): 7 to 10 s each on 16 vCPUs (AMD EPYC).", "HSE06 single point, 6 runs (79 to 81 atoms): 10 to 43 s each on 16 vCPUs (AMD EPYC, Intel Xeon)."]}